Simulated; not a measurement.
{"title": "Ordered monolayers of R–NH₂ (R = butyl) on bare WC(0001), ending in W", "method": "Plane-wave PAW DFT in VASP 6.6.1, at 0 K with no vibrations. rev-vdW-DF2 relaxed the structures, and r²SCAN+rVV10, optB88-vdW and BEEF-vdW are single points on those. The three vdW-DFs use VASP's recommended PAW datasets at 500 eV, and r²SCAN+rVV10 harder ones at 600 eV. The single points have real-space projectors, a dipole correction and on a metal a finer mesh of k-points than the relaxations. Smearing is Gaussian, of 0.15 eV on a metal and otherwise 0.03, and energies are extrapolated to none. At each density, rigid molecules with extended chains were packed from random starts, the learned potential PET-MAD-S with D3 relaxed and varied the best of those, and DFT relaxed the lowest few. The free molecule is the lowest of up to four conformers, with its chain extended.", "known_errors": "This kind of calculation missed our marks against measured monolayers, each of which was compared at its measured density, or else at the one with the lowest energy per molecule. For 33 layers the change of work function was off by 0.5 to 0.6 eV (69 to 87%, by the functional), mostly too negative, which is about as poor as guessing one value. Only 8 of those were measured from a clean face, and there rev-vdW-DF2 was off by 0.4 eV (56%). The tilts of 22 were off by 23° (109%), mostly too large. The thicknesses of 13 were off by 18%, and the densities of 18 by 19%, both mostly too small. The energies are unchecked. A second, harder search of 55 random layers found a packing over 0.1 eV lower for 3 of them, by up to 0.3 eV (16%). It moved their changes of work function, which depend strongly on the packing, by about 0.14 eV (12%) on average, and by up to 1.6 eV. Finer k-points moved 16 layers' energies by at most 0.02 eV (0.3% on average). The layer is a perfect crystal with at most three molecules in its cell, on a flat face. So small a cell can space the heads unevenly, which overstates a layer's crowding. A real layer has disordered chains, domains and pinholes, and may rebuild the face, as thiolates do on Cu, Ag and Au by binding adatoms. The search started from the stated form of the head, with acidic protons free to move, so another form may be lower. No barrier to forming the layer, or to its falling apart, was calculated. The energies leave out the entropy that a gas loses on binding, and any solvent, so they don't by themselves say which density forms. ", "face": {"name": "bare WC(0001), ending in W", "made": "The slab was cut from the bulk crystal, with 7 atomic layers, and W outermost on both sides. The lowest 3 are held at the bulk's places. It keeps the lattice constants of r²SCAN+rVV10, and was relaxed again in each layer's own cell."}, "molecule": {"formula": "C₄H₁₁N", "smiles": "NCCCC", "R": "butyl"}, "equation": "R–NH₂ → RNH₂*", "notation": "* marks what is on the face, and a negative energy is downhill from the clean face and the gas. A tilt is from the face's normal, and the thickness runs from the clean face's highest atom to each molecule's highest, both other than H, and is averaged over the cell's molecules. The change of work function is that of the vacuum level over the face, against that under the slab.", "layers": [{"molecules_per_nm²": 5.47, "area_per_molecule_Å²": 18.3, "molecules_in_the_cell": 2, "k_points": "6×9", "energy_of_the_equation_per_molecule_eV": {"rev-vdW-DF2": -1.29, "r²SCAN+rVV10": -1.32, "optB88-vdW": -1.41, "BEEF-vdW": -0.89}, "energy_per_area_in_rev-vdW-DF2_eV_per_nm²": -7.1, "change_of_work_function_eV": {"rev-vdW-DF2": -3.07, "r²SCAN+rVV10": -3.23, "optB88-vdW": -3.07, "BEEF-vdW": -3.02}, "work_function_of_the_clean_slab_eV": {"rev-vdW-DF2": 5.13, "r²SCAN+rVV10": 5.15, "optB88-vdW": 5.08, "BEEF-vdW": 5.1}, "tilt_of_each_tail_degrees": [3, 3], "thickness_Å": 7.3, "gauche_bonds_within_the_cell's_tails": 0, "each_molecule's_bonds_to_the_face_Å": ["N–W 2.33", "N–W 2.35"], "packings_relaxed_with_the_potential": 80, "DFT's_other_packings_above_it_eV_per_molecule": [0.03, 0.08]}, {"molecules_per_nm²": 4.55, "area_per_molecule_Å²": 22.0, "molecules_in_the_cell": 1, "k_points": "9×9", "energy_of_the_equation_per_molecule_eV": {"rev-vdW-DF2": -1.4, "r²SCAN+rVV10": -1.43, "optB88-vdW": -1.5, "BEEF-vdW": -1.05}, "energy_per_area_in_rev-vdW-DF2_eV_per_nm²": -6.4, "change_of_work_function_eV": {"rev-vdW-DF2": -2.76, "r²SCAN+rVV10": -2.93, "optB88-vdW": -2.78, "BEEF-vdW": -2.71}, "work_function_of_the_clean_slab_eV": {"rev-vdW-DF2": 5.12, "r²SCAN+rVV10": 5.15, "optB88-vdW": 5.07, "BEEF-vdW": 5.09}, "tilt_of_each_tail_degrees": [23], "thickness_Å": 6.9, "gauche_bonds_within_the_cell's_tails": 0, "each_molecule's_bonds_to_the_face_Å": ["N–W 2.33"], "packings_relaxed_with_the_potential": 52, "DFT's_other_packings_above_it_eV_per_molecule": [0.03, 0.12]}, {"molecules_per_nm²": 3.9, "area_per_molecule_Å²": 25.6, "molecules_in_the_cell": 2, "k_points": "4×8", "energy_of_the_equation_per_molecule_eV": {"rev-vdW-DF2": -1.45, "r²SCAN+rVV10": -1.5, "optB88-vdW": -1.56, "BEEF-vdW": -1.06}, "energy_per_area_in_rev-vdW-DF2_eV_per_nm²": -5.7, "change_of_work_function_eV": {"rev-vdW-DF2": -2.56, "r²SCAN+rVV10": -2.7, "optB88-vdW": -2.55, "BEEF-vdW": -2.5}, "work_function_of_the_clean_slab_eV": {"rev-vdW-DF2": 5.12, "r²SCAN+rVV10": 5.15, "optB88-vdW": 5.1, "BEEF-vdW": 5.11}, "tilt_of_each_tail_degrees": [34, 61], "thickness_Å": 5.8, "gauche_bonds_within_the_cell's_tails": 0, "each_molecule's_bonds_to_the_face_Å": ["N–W 2.31", "N–W 2.33"], "packings_relaxed_with_the_potential": 80, "DFT's_other_packings_above_it_eV_per_molecule": [0.03, 0.09]}], "between_the_densities": {"molecules_per_nm²_with_the_lowest_energy_per_molecule": {"rev-vdW-DF2": 3.9, "r²SCAN+rVV10": 3.9, "optB88-vdW": 3.9, "BEEF-vdW": 3.9}, "one_density_is_within_0.05_eV_of_the_lowest_in_every_method": true, "energy_of_each_added_molecule_eV": {"from 3.90 to 4.55 per nm²": {"rev-vdW-DF2": -1.1, "r²SCAN+rVV10": -1.0, "optB88-vdW": -1.2, "BEEF-vdW": -1.0}, "from 4.55 to 5.47 per nm²": {"rev-vdW-DF2": -0.7, "r²SCAN+rVV10": -0.8, "optB88-vdW": -0.9, "BEEF-vdW": -0.1}}, "note": "An added molecule's energy is a small difference between two layers, which magnifies their errors several times."}, "structure_of_one_layer": {"molecules_per_nm²": 4.55, "cell_Å": [[-2.518, -4.361, 0.0], [2.518, -4.361, 0.0], [0.0, 0.0, 36.0]], "atoms_Å": ["W 0.00 -5.81 1.00 held", "C -0.84 -1.45 2.42 held", "W 0.00 -5.81 3.83 held", "C -0.84 -1.45 5.26", "W -0.00 -5.81 6.68", "C -0.86 -1.45 8.13", "W -0.00 -5.81 9.55", "W 0.00 -2.91 1.00 held", "C 1.68 -2.91 2.42 held", "W 0.00 -2.91 3.83 held", "C 1.68 -2.91 5.26", "W -0.00 -2.91 6.69", "C 1.69 -2.89 8.13", "W 0.00 -2.91 9.47", "W 0.00 0.00 1.00 held", "C -0.84 -4.36 2.42 held", "W 0.00 0.00 3.83 held", "C -0.84 -4.36 5.26", "W -0.00 -0.00 6.69", "C -0.83 -4.37 8.13", "W -0.00 -0.00 9.47", "N 0.05 -5.89 11.88", "C -1.17 -6.02 12.68", "C -0.94 -6.34 14.16", "C -2.27 -6.57 14.89", "C -2.09 -6.96 16.36", "H 0.67 -6.71 12.00", "H 0.59 -5.06 12.14", "H -1.78 -6.82 12.21", "H -1.76 -5.09 12.55", "H -0.32 -7.26 14.24", "H -0.37 -5.53 14.65", "H -2.84 -7.35 14.36", "H -2.88 -5.65 14.82", "H -1.50 -7.89 16.45", "H -1.56 -6.18 16.92", "H -3.06 -7.13 16.85"]}, "run_times": ["rev-vdW-DF2 relaxation of a molecule in VASP, with the learned potential PET-MAD-S choosing the steps, 2 runs (16 atoms): 189 to 276 s each on 32 vCPUs (AMD EPYC).", "single points of a molecule in VASP, in rev-vdW-DF2, optB88-vdW, BEEF-vdW (16 atoms): 224 s on 32 vCPUs (AMD EPYC).", "single points of a molecule in VASP, in r²SCAN+rVV10 (16 atoms): 197 s on 32 vCPUs (Intel Xeon).", "search over packings with the learned potential PET-MAD-S and D3, 2 runs (67 to 81 atoms): 302 to 420 s each on 32 vCPUs (Intel Xeon).", "rev-vdW-DF2 relaxation in VASP, with the learned potential PET-MAD-S choosing the steps, 6 runs (67 to 81 atoms): 1,637 to 4,416 s each on 32 vCPUs (AMD EPYC, Intel Xeon).", "rev-vdW-DF2 relaxation in VASP, with the learned potential PET-MAD-S choosing the steps, 10 runs (21 to 49 atoms): 441 to 2,464 s each on 16 vCPUs (AMD EPYC, Intel Xeon).", "single points in VASP, in rev-vdW-DF2, optB88-vdW, BEEF-vdW, 3 runs (67 to 81 atoms): 2,657 to 4,243 s each on 32 vCPUs (AMD EPYC).", "single points in VASP, in r²SCAN+rVV10, 6 runs (21 to 81 atoms): 2,098 to 4,346 s each on 32 vCPUs (AMD EPYC, Intel Xeon).", "single points in VASP, in rev-vdW-DF2, with spin, 2 runs (67 to 81 atoms): 900 to 1,046 s each on 32 vCPUs (AMD EPYC, Intel Xeon).", "single points in VASP, in rev-vdW-DF2, optB88-vdW, BEEF-vdW, 5 runs (21 to 49 atoms): 1,401 to 3,816 s each on 16 vCPUs (AMD EPYC).", "search over packings with the learned potential PET-MAD-S and D3 (37 atoms): 131 s on 16 vCPUs (Intel Xeon).", "single points in VASP, in rev-vdW-DF2, with spin (37 atoms): 528 s on 16 vCPUs (Intel Xeon)."]}